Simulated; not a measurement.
{"formula": "MgInCr4Se8", "space_group": "F-43m", "property": "phonon spectrum", "method": {"name": "harmonic phonons by finite displacements in r²SCAN", "program": "The DFT code for the forces and phonopy 4.13 for the interpolation, with our own scripts for the force constants and sums", "known_error": "In our tests on crystals that r²SCAN makes magnetic metals, the highest optical frequency at Γ, without any longitudinal shift, was typically 4% from the measured one and at worst 19% (12 crystals), but it gave a stable ferromagnet (hcp Co) a large imaginary mode in two programs."}, "notes": ["The force constants are from frozen waves at 3 distinct wavevectors, on a superlattice that is at least 15 Å across.", "The electrons are smeared by 0.15 eV, which weakens any anomaly that comes from the Fermi surface.", "The sums over the modes are given whether or not the crystal survives to each temperature, and leave out anharmonicity, thermal expansion, the electrons' part and the spins' part.", "The k-points can move a metal's low modes far: in our tests a denser mesh raised one by half in one metal, and made a large imaginary one real in another.", "An instability that the Fermi surface causes between the calculated wavevectors could be missed, as could a weak one to a uniform strain.", "The Debye temperature is that of a Debye spectrum with the same mean frequency, and can lie far from the usual one, which rests on the sound waves.", "The dispersion's lines are in the reciprocal axes of the conventional cell, and run from Γ up to the wave that doubles the primitive cell. A point with * is interpolated, which is least sure for the lowest branches, and can make a real mode imaginary.", "The remaining notes are on the crystal's structure and ground state.", "Without a U, r²SCAN can turn an insulating sulfide or selenide with moments into a metal, as r²SCAN did GaV₄S₈ in our tests, though most such metals had no gap in HSE06 either.", "r²SCAN can give a metal moments that are too large, or that the real one lacks, and can choose the wrong order."], "values": {"has_imaginary_modes": false, "highest_frequency_cm-1": 282, "optical_frequencies_at_gamma_cm-1": [77, 77, 77, 88, 88, 88, 104, 104, 104, 127, 127, 127, 127, 127, 141, 141, 162, 162, 162, 197, 203, 203, 203, 211, 218, 218, 226, 226, 226, 246, 246, 246, 266, 267, 267, 267, 276, 276, 276], "frequencies_at_zone_boundary_cm-1": {"L": [43, 43, 61, 61, 80, 91, 93, 93, 104, 112, 112, 113, 131, 131, 136, 138, 138, 139, 149, 149, 152, 152, 172, 188, 203, 203, 220, 220, 222, 225, 233, 233, 241, 241, 249, 252, 252, 260, 269, 276, 276, 282], "X": [60, 60, 66, 66, 90, 100, 100, 103, 104, 105, 107, 107, 116, 134, 136, 139, 141, 141, 142, 151, 152, 152, 173, 177, 202, 202, 220, 222, 227, 229, 229, 234, 244, 250, 250, 252, 252, 258, 261, 276, 276, 279]}, "dispersion_cm-1": {"(ζ, 0, 0)": {"ζ = 0": [0, 0, 0, 77, 77, 77, 88, 88, 88, 105, 105, 105, 127, 127, 127, 127, 127, 141, 141, 162, 162, 162, 197, 203, 203, 203, 211, 218, 218, 226, 226, 226, 246, 246, 246, 266, 267, 267, 267, 276, 276, 276], "ζ = 1/2*": [38, 38, 61, 74, 74, 82, 91, 91, 95, 105, 109, 109, 120, 135, 136, 136, 136, 142, 146, 152, 153, 153, 184, 191, 203, 203, 219, 219, 223, 225, 227, 227, 247, 247, 249, 260, 260, 261, 264, 276, 276, 278], "ζ = 1": [60, 60, 66, 66, 90, 100, 100, 103, 104, 105, 107, 107, 116, 134, 136, 139, 141, 141, 142, 151, 152, 152, 173, 177, 202, 202, 220, 222, 227, 229, 229, 234, 244, 250, 250, 252, 252, 258, 261, 276, 276, 279]}, "(ζ, ζ, 0)": {"ζ = 0": [0, 0, 0, 77, 77, 77, 88, 88, 88, 105, 105, 105, 127, 127, 127, 127, 127, 141, 141, 162, 162, 162, 197, 203, 203, 203, 211, 218, 218, 226, 226, 226, 246, 246, 246, 266, 267, 267, 267, 276, 276, 276], "ζ = 1/2*": [40, 54, 67, 72, 83, 83, 86, 92, 102, 103, 104, 125, 129, 134, 136, 137, 139, 141, 146, 149, 150, 152, 176, 185, 202, 204, 220, 220, 222, 225, 230, 233, 241, 248, 250, 252, 255, 262, 265, 276, 277, 279], "ζ = 1": [60, 60, 66, 66, 90, 100, 100, 103, 104, 105, 107, 107, 116, 134, 136, 139, 141, 141, 142, 151, 152, 152, 173, 177, 202, 202, 220, 222, 227, 229, 229, 234, 244, 250, 250, 252, 252, 258, 261, 276, 276, 279]}, "(ζ, ζ, ζ)": {"ζ = 0": [0, 0, 0, 77, 77, 77, 88, 88, 88, 105, 105, 105, 127, 127, 127, 127, 127, 141, 141, 162, 162, 162, 197, 203, 203, 203, 211, 218, 218, 226, 226, 226, 246, 246, 246, 266, 267, 267, 267, 276, 276, 276], "ζ = 1/4*": [26, 26, 61, 72, 72, 84, 85, 90, 90, 106, 106, 114, 128, 128, 132, 135, 135, 145, 145, 150, 156, 156, 186, 195, 203, 203, 219, 219, 220, 224, 228, 228, 245, 245, 250, 259, 259, 261, 269, 276, 276, 278], "ζ = 1/2": [43, 43, 61, 61, 80, 91, 93, 93, 104, 112, 112, 113, 131, 131, 136, 138, 138, 139, 149, 149, 152, 152, 172, 188, 203, 203, 220, 220, 222, 225, 233, 233, 241, 241, 249, 252, 252, 260, 269, 276, 276, 282]}}, "density_of_states": {"bin_width_cm-1": 20, "percent_of_modes": [0, 1, 3, 6, 10, 7, 12, 13, 3, 2, 7, 12, 13, 10, 0]}, "mean_frequency_cm-1": 170, "mean_frequency_by_element_cm-1": {"Mg": 241, "In": 119, "Cr": 209, "Se": 148}, "debye_temperature_of_the_mean_frequency_K": 326, "widest_gap_cm-1": 9, "branch_groups": [{"branches": 22, "range_cm-1": [0, 162], "kinetic_energy_percent": {"Se": 76, "Cr": 11}}, {"branches": 4, "range_cm-1": [171, 204], "kinetic_energy_percent": {"Se": 74, "In": 15}}, {"branches": 13, "range_cm-1": [211, 270], "kinetic_energy_percent": {"Cr": 68, "Se": 28}}, {"branches": 3, "range_cm-1": [276, 282], "kinetic_energy_percent": {"Mg": 67, "Se": 25}}], "zero_point_energy_meV_per_atom": 31.6, "vibrational_free_energy_meV_per_atom": {"50 K": 31, "100 K": 27, "200 K": 9, "298 K": -21, "600 K": -154, "1000 K": -391}, "vibrational_entropy_J_per_K_mol_atoms": {"50 K": 3.4, "100 K": 11.1, "200 K": 24.3, "298 K": 33.3, "600 K": 50.2, "1000 K": 62.8}, "isochoric_heat_capacity_J_per_K_mol_atoms": {"50 K": 6.9, "100 K": 15.5, "200 K": 21.7, "298 K": 23.4, "600 K": 24.5, "1000 K": 24.8}, "isochoric_specific_heat_at_298_K_J_per_g_K": 0.335, "mean_on_site_force_constant_N_per_m": {"Mg": 89, "In": 119, "Cr": 147, "Se": 118}, "rms_displacement_along_one_axis_at_298_K_Å": {"Mg": 0.105, "In": 0.099, "Cr": 0.091, "Se": 0.095}, "rms_displacement_along_one_axis_at_0_K_Å": {"Mg": 0.058, "In": 0.04, "Cr": 0.044, "Se": 0.042}}, "structure": {"cell": {"a": 10.819}, "sites": [["Mg", "4a", 0, 0, 0], ["In", "4c", 0.25, 0.25, 0.25], ["Cr", "16e", 0.6277, 0.6277, 0.6277], ["Se", "16e", 0.3897, 0.3897, 0.3897], ["Se", "16e", 0.8633, 0.8633, 0.8633]], "relaxed_in": "r²SCAN", "starting_structure": "a guess, made by putting other elements into another crystal's structure, and relaxing or resizing it with learned potentials"}, "ground_state": {"method": "r²SCAN", "program": "dft", "energy_above_hull_meV_per_atom": 12, "magnetic_order": "ferromagnetic"}, "notes_on_the_results": {"notes": ["The zone's boundary is listed only where a wave doubles the cell. The softest mode there has 67% of its kinetic energy on Se and 22% on Cr, and moves the atoms mostly across the wavevector.", "The forces are those of its calculated ferromagnetic order at 0 K.", "The remaining notes are on the crystal's structure and ground state.", "The ground state's Fermi level lies about 0.8 eV above a gap of about 0.6 eV, with 1 electron between them for every 14 atoms."]}, "run_times": {"this_property": ["r²SCAN single point (14 atoms, 128 k-points, spin-polarised): 57 s on 4 vCPUs (AMD EPYC).", "r²SCAN single point, 24 runs (spin-polarised): from 39 s (14 atoms, 128 k-points) to 2.5 min (28 atoms, 64 k-points) on 16 vCPUs (AMD EPYC), summing to 39 min.", "phonopy, phonon spectrum and thermal properties from given force constants (14 atoms): 3 s on 4 vCPUs (AMD EPYC).", "phonopy, phonon density of states from given force constants (14 atoms): 3 s on 4 vCPUs (AMD EPYC).", "phonopy, phonon dispersion from given force constants (14 atoms): 2 s on 4 vCPUs (AMD EPYC).", "Together these used 11 vCPU-hours."]}}